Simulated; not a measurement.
{"formula": "RbTaTeO6", "space_group": "Imma", "property": "effective masses", "method": {"name": "r²SCAN without spin–orbit coupling or phonons, as the bare bands' conductivity masses, averaged over each edge's carriers at 300 K", "program": "The DFT code and BoltzTraP2 26.3.1", "known_error": "In our tests against HSE06 with spin–orbit coupling, r²SCAN's mean masses were 8% off for the electrons of 12 semiconductors and 13% off for the holes of nine, which were mostly too light."}, "notes": ["A carrier's mass is the harmonic mean over directions.", "The distance to the next band is the least at one k-point, among the states within 0.1 eV of the edge.", "Coordinates of k are in the reciprocal axes of the conventional cell.", "The remaining notes are on the crystal's structure and ground state.", "In a wide-gap oxide of Ti, V, Nb, Ta, Mo or W, the gap in r²SCAN is typically 0 to 15% below the measured edge of absorption, by our tests."], "structure": {"cell": {"a": 7.215, "b": 7.328, "c": 10.286}, "sites": [["Rb", "4e", 0, 0.25, 0.6283], ["Ta", "4a", 0, 0, 0], ["Te", "4c", 0.25, 0.25, 0.25], ["O", "4e", 0, 0.25, 0.3208], ["O", "4e", 0, 0.25, 0.9353], ["O", "16j", 0.1954, 0.0633, 0.1277]], "relaxed_in": "r²SCAN", "starting_structure": "a guess, made by putting other elements into another crystal's structure, and relaxing or resizing it with learned potentials"}, "values": {"electron_mass_mₑ": 0.68, "electron_masses_by_direction_mₑ": {"along c": 0.49, "along a": 0.65, "along b": 1.2}, "electron_density_of_states_mass_mₑ": 0.7, "effective_density_of_conduction_states_at_300_K_per_cm3": 1.5e+19, "conduction_bottom_at": "Γ", "distance_to_the_next_conduction_band_eV": 1.69, "hole_mass_mₑ": 2.4, "hole_masses_by_direction_mₑ": {"along b": 1.1, "along c": 4.9, "along a": 8.4}, "hole_density_of_states_mass_mₑ": 5.8, "effective_density_of_valence_states_at_300_K_per_cm3": 3.5e+20, "valence_top_at": "near k = (0, 0.59, 0)", "distance_to_the_next_valence_band_eV": 0.0}, "ground_state": {"method": "r²SCAN", "program": "dft", "energy_above_hull_meV_per_atom": 0, "magnetic_order": "none"}, "run_times": {"this_property": ["r²SCAN single point with band energies, 6 runs (18 atoms, 48 k-points): from 8 s (bands at 38 k-points) to 32 s (bands at 320 k-points) on 16 vCPUs (Intel Xeon), summing to 2.2 min.", "BoltzTraP2, band interpolation and Boltzmann transport (18 atoms, 6 bands, 559 irreducible k-points): 19 s on 4 vCPUs (AMD EPYC).", "Together these used 37 vCPU-minutes."]}}